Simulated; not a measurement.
{"formula": "TaO2", "space_group": "I4_1/a", "property": "Seebeck coefficient against doping and temperature", "of": {"carriers": "electrons"}, "method": {"name": "Boltzmann equation at a constant relaxation time, on r²SCAN's bands with spin–orbit coupling", "program": "The DFT code and BoltzTraP2 26.3.1", "known_error": "In our tests on 18 doped crystals with gaps under 1 eV in r²SCAN, it missed 76 measured coefficients by 24 μV/K in the median, and nine in ten by under 100."}, "notes": ["The undoped values hang on the gap, and the coefficient above all on the assumption that electrons and holes have the same relaxation time. At 300 K they hold only for a perfect crystal, since a real one's defects can outnumber so few carriers.", "Each mass is that of one parabolic band with as many electrons and the same conductivity or Seebeck coefficient. Those are of the electrons alone, and count the undoped crystal's own among them.", "The values without an axis are for grains of all orientations side by side.", "While one sign of carrier conducts, the coefficient depends on how the relaxation time changes with energy, and not on its length. The second set of values has scattering in proportion to the density of states, which in doped crystals missed measurements by more, nearly always falling short, and sometimes had the wrong sign.", "Doping only moves the Fermi level in the static crystal's bands, which is crude at 10²¹ per cm³. Phonon drag and polarons are left out, and whether the crystal can be so doped or so heated isn't calculated."], "caution": "Some of these results are doubtful; see the notes after them.", "values": {"net_doping_per_cm3": [1e+18, 1e+19, 1e+20, 1e+21], "seebeck_coefficient_microvolt_per_K": {"300 K": [-488, -296, -135, -51], "600 K": [-308, -351, -231, -96], "900 K": [-243, -254, -266, -133]}, "seebeck_coefficient_with_scattering_by_density_of_states_microvolt_per_K": {"300 K": [-408, -219, -73, -21], "600 K": [-342, -298, -146, -40], "900 K": [-251, -246, -190, -61]}, "seebeck_coefficient_by_axis_microvolt_per_K": {"a": {"300 K": [-489, -296, -135, -51], "600 K": [-410, -383, -231, -96], "900 K": [-323, -322, -278, -133]}, "c": {"300 K": [-485, -296, -135, -52], "600 K": [-18, -229, -231, -98], "900 K": [-19, -52, -214, -135]}}, "conductivity_over_relaxation_time_1e18_per_ohm_m_s": {"300 K": [0.044, 0.44, 4.1, 35], "600 K": [0.31, 0.54, 3.9, 34], "900 K": [1.8, 2.0, 4.2, 32]}, "conductivity_over_relaxation_time_by_axis_1e18_per_ohm_m_s": {"a": {"300 K": [0.054, 0.54, 5.1, 43], "600 K": [0.35, 0.64, 4.8, 42], "900 K": [2.0, 2.2, 5.1, 39]}, "c": {"300 K": [0.024, 0.23, 2.2, 19], "600 K": [0.25, 0.33, 2.1, 19], "900 K": [1.5, 1.5, 2.4, 17]}}, "undoped_seebeck_coefficient_microvolt_per_K": {"300 K": -467, "600 K": -294, "900 K": -241}, "undoped_seebeck_coefficient_with_scattering_by_density_of_states_microvolt_per_K": {"300 K": -651, "600 K": -346, "900 K": -252}, "undoped_seebeck_coefficient_by_axis_microvolt_per_K": {"a": {"300 K": -664, "600 K": -411, "900 K": -323}, "c": {"300 K": 47, "600 K": 16, "900 K": -16}}, "undoped_conductivity_over_relaxation_time_1e18_per_ohm_m_s": {"300 K": 0.0025, "600 K": 0.3, "900 K": 1.8}, "undoped_conductivity_over_relaxation_time_by_axis_1e18_per_ohm_m_s": {"a": {"300 K": 0.0028, "600 K": 0.32, "900 K": 2.0}, "c": {"300 K": 0.0021, "600 K": 0.24, "900 K": 1.5}}, "undoped_carriers_of_each_sign_per_cm3": {"300 K": 4.8e+16, "600 K": 6.3e+18, "900 K": 4.3e+19}, "fermi_level_above_the_conduction_band_bottom_eV": {"300 K": [-0.07, -0.01, 0.08, 0.27], "600 K": [-0.12, -0.08, 0.04, 0.25], "900 K": [-0.1, -0.09, -0.01, 0.22]}, "conductivity_mass_in_electron_masses": {"300 K": [0.64, 0.65, 0.68, 0.8], "600 K": [0.71, 0.71, 0.73, 0.83], "900 K": [0.78, 0.78, 0.79, 0.89]}, "seebeck_mass_in_electron_masses": {"300 K": [0.97, 0.99, 1.1, 1.7], "600 K": [1.3, 1.3, 1.4, 1.7], "900 K": [1.5, 1.5, 1.5, 1.7]}, "highest_power_factor_over_relaxation_time_1e10_W_per_m_K2_s": {"300 K": 9.9, "600 K": 32, "900 K": 56}, "doping_at_that_power_factor_per_cm3": {"300 K": 6e+20, "600 K": 8e+20, "900 K": 1e+21}, "seebeck_coefficient_at_that_power_factor_microvolt_per_K": {"300 K": -69, "600 K": -109, "900 K": -133}, "with_a_coefficient_of_at_least_100_microvolt_per_K": {"highest_power_factor_over_relaxation_time_1e10_W_per_m_K2_s": {"300 K": 8.6}, "doping_at_that_power_factor_per_cm3": {"300 K": 2e+20}, "seebeck_coefficient_at_that_power_factor_microvolt_per_K": {"300 K": -101}}, "gap_of_these_bands_eV": 0.39}, "structure": {"origin_choice": 2, "cell": {"a": 9.696, "c": 5.95}, "sites": [["Ta", "16f", 0.0107, 0.0064, 0.2749], ["O", "16f", 0.102, 0.4019, 0.0077], ["O", "16f", 0.1099, 0.3844, 0.4852]], "relaxed_in": "r²SCAN", "starting_structure": "a guess, made by putting other elements into another crystal's structure, and relaxing or resizing it with learned potentials"}, "ground_state": {"method": "r²SCAN", "program": "dft", "energy_above_hull_meV_per_atom": 40, "magnetic_order": "none"}, "notes_on_the_results": {"notes": ["The undoped crystal's own electrons and holes change the coefficient by 10 μV/K or more up to 10¹⁹ per cm³ at 600 K and up to 10²⁰ at 900 K, and the second set's often at heavier doping and lower temperature too. Those values hang on the gap, and on giving electrons and holes the same relaxation time. r²SCAN usually makes a gap too narrow. HSE06 gives these bands a gap of 1.07 eV.", "The bands have a gap of 0.39 eV, against a gap of 0.43 eV without spin–orbit coupling.", "Within 0.3 eV of their bottom, the conduction bands have minima at Γ (one valley), at Γ (one valley, 0.02 eV higher), at Γ (one valley, 0.12 eV higher) and at Γ (one valley, 0.16 eV higher).", "The sums count the calculated bands' states within 1.2 eV of the band edges, with BoltzTraP2's limit on the Fermi function's argument (fd._FD_XMAX) set to 60. For the second set, our script finds the mean squared velocity at each energy in bins of 0.005 meV, on up to eight randomly shifted k-meshes.", "BoltzTraP2 interpolated the bands from 133 k-points that symmetry leaves distinct, and misses further points near the edges by about 1 meV. As a check, the sums were repeated with those further points in the interpolation, with other random shifts. That changes the given tables of Seebeck coefficients and conductivities by 1% or less, with a coefficient's size taken as at least 86 μV/K and at most 500.", "The highest power factor is sought among the dopings of 10¹⁷ to 10²¹ per cm³ that give the coefficient the carriers' own sign, and leave the Fermi level within 0.5 eV of the gap. At 900 K it is still rising at one of those limits. At 300 K its coefficient is under 100 μV/K in size, so the carriers' own conduction of heat would leave a poor thermoelectric.", "The remaining notes are on the crystal's structure and ground state.", "In r²SCAN, a gap as narrow as this crystal's is often half the real one, or less."]}, "run_times": {"this_property": ["r²SCAN+SOC single point with band energies, 3 runs (24 atoms, 81 k-points): from 12 s (bands at 28 k-points) to 65 s (bands at 121 k-points) on 16 vCPUs (AMD EPYC), summing to 96 s.", "BoltzTraP2, band interpolation and Boltzmann transport, 2 runs (24 atoms, 9 bands): 11 s (173 irreducible k-points) and 14 s (133 irreducible k-points) on 4 vCPUs (AMD EPYC).", "BoltzTraP2, band interpolation and search for valleys (24 atoms, 9 bands, 133 irreducible k-points): 2 s on 4 vCPUs (Intel Xeon).", "Together these used 27 vCPU-minutes."]}}